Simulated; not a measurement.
{"material": "P-3m1 CaZn₂As₂(0001) on Pca2₁ HfO₂(100)", "family": "junctions of semiconductors and insulators", "design": {"substrate": "HfO2 Pca2_1", "film": "CaZn2As2", "fit": 1}, "method": "One abrupt interface between two stoichiometric slabs in vacuum, at 0 K, with the film strained to the substrate. Indices are on the axes of each space group's standard setting. Each crystal was relaxed beforehand in r²SCAN+rVV10 in VASP. The learned potential PET-MAD ranked its faces and endings, and with D3 chose the arrangement, and but for magnetic metals and some other magnets set the film's thinning and inner displacements and each slab's far face, which DFT holds as they are. r²SCAN+rVV10 in our DFT code (PAW, 480 eV, dipole correction) relaxed up to 6 Å on each side of the interface, and the same atoms of each slab alone, for up to three pairs of endings. The values are those of the pair with the highest work of separation less the cost of its two cuts, which is the potential's less what the bare slabs gain in DFT. Band edges are those of the unstrained bulk crystals in HSE06, plus any spin–orbit shift from r²SCAN in VASP, lined up by the atoms' potentials in each slab's middle, and followed to the interface along any field there.", "check_against_measurements": {"summary": "The valence offsets were compared with published measurements on 103 pairs, whatever face was measured, and the conduction offsets on 40, many of them derived from measured gaps. They were 0.91 and 0.93 eV off (root mean square). Half of the valence offsets were within 0.38 eV, but 19 missed by over 1 eV, and the worst by 3.9 eV. Sorted afterwards, those with a face that is said to be made neutral by a partly filled plane, or with a warning of a field, did no better than predicting no change, and those with a gap of over 6 eV were about 1.2 eV off. The work and the dipole are unchecked. About a fifth of the library was added after this comparison: most of its magnets, ordered alloys and semimetals, every crystal of over 24 atoms, and those with Pr, Nd or a noble gas.", "properties": {"valence offset": {"bar": "missed, with a mean error in a change of 0.92 eV, against a bar of 0.35 and 1.76 for predicting no change", "least_change_taken_as_resolved": "0.95 eV"}, "conduction offset": {"bar": "missed, with a mean error in a change of 0.70 eV, against a bar of 0.35 and 1.42 for predicting no change", "least_change_taken_as_resolved": "0.95 eV"}}}, "warnings": ["Nothing tests how far the two crystals would react in time, or whether this interface could be grown. Other faces, endings or oxygen contents can give very different values."], "caution": "Some of these results are doubtful; see the notes after them.", "substrate": {"formula": "HfO2", "space_group": "Pca2_1", "lattice_lengths_A": [5.223, 5.015, 5.037], "face": "(100)", "cells_in_the_ending": 1, "outer_planes_before_relaxing": "O, O at 0.5 Å, Hf at 1.1 Å, Hf at 1.4 Å (the cut goes through a plane of O₂, and leaves it partly filled, with O)", "on_the_relaxed_bare_face": "each element's outermost atom lies at a depth of 0.0 Å for O and 0.9 Å for Hf", "hse06_gap_eV": 6.04, "r2scan_rvv10_gap_without_spin_orbit_coupling_eV": 4.95, "spin_orbit_coupling_included": true, "bare_ionisation_energy_eV": 8.8, "bare_electron_affinity_eV": 2.76}, "film": {"formula": "CaZn2As2", "space_group": "P-3m1", "lattice_lengths_A": [4.134, 4.134, 6.963], "face": "(0001)", "cells_in_the_ending": 1, "outer_planes_before_relaxing": "Zn, As at 0.8 Å, Ca at 2.6 Å", "on_the_relaxed_bare_face": "each element's outermost atom lies at a depth of 0.0 Å for Zn, 0.4 Å for As and 2.3 Å for Ca", "note": "The lattice lengths are the unstrained crystal's, and the bare levels the strained film's.", "hse06_gap_eV": 1.21, "r2scan_rvv10_gap_without_spin_orbit_coupling_eV": 0.89, "spin_orbit_coupling_included": true, "bare_ionisation_energy_eV": 4.61, "bare_electron_affinity_eV": 3.39}, "fit": "5 cells of CaZn₂As₂(0001) on 3 of HfO₂(100), with [1-100] along [011], in 75.8 Å² and 226 atoms; the film is strained by +3.2% and −0.7% in the plane and −0.5% along its normal", "values": {"valence_offset_eV": 4.6, "conduction_offset_eV": -0.23, "work_of_separation_J_per_m2": 0.86, "shortest_distance_across_A": 2.02, "interface_dipole_eV": 0.4, "alignment": "straddling (type I), with the lower conduction edge in CaZn₂As₂ and the higher valence edge in CaZn₂As₂"}, "standard_errors": {}, "definitions": {"valence_offset_eV": "The film's valence edge less the substrate's.", "conduction_offset_eV": "The film's conduction edge less the substrate's.", "work_of_separation_J_per_m2": "The energy to part the interface into two relaxed slabs, with the film still strained.", "shortest_distance_across_A": "The shortest distance between an atom of the substrate and one of the film.", "interface_dipole_eV": "How far joining raises the film's levels against the substrate's, from where a common vacuum level puts them."}, "search": ["the learned potential PET-MAD, with D3's dispersion, relaxed 32 placings, and has a work of separation of 0.96 J/m² for this one", "HfO₂ ends, before relaxing and in one cell of its face, in O, O at 0.5 Å, Hf at 1.1 Å, Hf at 1.4 Å (the cut goes through a plane of O₂, and leaves it partly filled, with O)", "CaZn₂As₂ ends, before relaxing and in one cell of its face, in Zn, As at 0.8 Å, Ca at 2.6 Å"], "other_endings": [], "bonding": "shortest distance across 2.02 Å (Zn–O, the film's atom first); contacts within 1.17 times their covalent radii and 0.7 Å of both atoms' shortest: Zn–O 6.6 per nm² at 2.02–2.14 Å, As–Hf 2.6 per nm² at 2.96–3.02 Å", "structure": {"cell_A": [[5.015, 5.037, 0.0], [-10.029, 5.037, 0.0], [0.0, 0.0, 60.48]], "symbols": "O O Hf Hf O O O O Hf Hf O O O O Hf Hf O O O O Hf Hf O O O O Hf Hf O O O O Hf Hf O O O O Hf Hf O O O O Hf Hf O O O O Hf Hf O O O O Hf Hf O O O O Hf Hf O O O O Hf Hf O O O O Hf Hf O O O O Hf Hf O O O O Hf Hf O O O O Hf Hf O O O O Hf Hf O O O O Hf Hf O O O O Hf Hf O O O O Hf Hf O O O O Hf Hf O O Zn As Ca As Zn Zn As Ca As Zn Zn As Ca As Zn Zn As Ca As Zn Zn As Ca As Zn Zn As Ca As Zn Zn As Ca As Zn Zn As Ca As Zn Zn As Ca As Zn Zn As Ca As Zn Zn As Ca As Zn Zn As Ca As Zn Zn As Ca As Zn Zn As Ca As Zn Zn As Ca As Zn Zn As Ca As Zn Zn As Ca As Zn Zn As Ca As Zn Zn As Ca As Zn Zn As Ca As Zn", "substrate_atoms": 126, "positions_from_the_learned_potential_A": [[-5.0, 3.82, 7.66], [-2.55, 6.16, 7.84], [-3.81, 7.57, 8.59], [-1.22, 4.99, 8.77], [-2.29, 8.47, 9.46], [-4.93, 6.32, 9.71], [-4.91, 8.83, 10.25], [-2.28, 5.88, 10.59], [-1.2, 7.55, 11.18], [-3.84, 5.01, 11.51], [-2.84, 8.31, 12.08], [-0.18, 6.3, 12.5], [-5.21, 3.77, 12.81], [-2.87, 5.73, 13.29], [-3.85, 7.56, 13.81], [-1.17, 5.04, 14.15], [-2.15, 8.25, 14.67], [-4.81, 6.3, 15.21], [-4.81, 8.82, 15.37], [-2.15, 5.73, 15.9], [-1.17, 7.56, 16.42], [-3.85, 5.04, 16.76], [-2.87, 8.25, 17.28], [-0.2, 6.3, 17.82], [-5.22, 3.78, 17.98], [-2.87, 5.73, 18.52], [-3.85, 7.56, 19.03], [-1.17, 5.04, 19.38], [-2.15, 8.25, 19.89], [-4.83, 6.3, 20.41], [-4.81, 8.84, 20.68], [-2.19, 5.8, 21.14], [-1.21, 7.53, 21.65], [-3.85, 5.08, 22.02], [-2.75, 8.42, 22.59], [-0.12, 6.41, 23.01], [-5.06, 3.92, 23.6], [-2.73, 5.96, 23.84], [-3.79, 7.6, 24.3], [-1.17, 5.17, 24.78], [-2.38, 8.59, 25.33], [-5.26, 6.85, 25.47], [-5.0, 8.85, 7.66], [-7.57, 6.16, 7.84], [1.2, 2.53, 8.59], [-6.24, 4.99, 8.77], [2.72, 3.43, 9.46], [0.08, 1.29, 9.71], [0.11, 3.79, 10.25], [-7.29, 5.88, 10.59], [-6.21, 7.55, 11.18], [-8.85, 5.01, 11.51], [2.18, 3.27, 12.08], [-5.2, 6.3, 12.5], [-5.21, 8.81, 12.81], [-7.88, 5.73, 13.29], [1.17, 2.52, 13.81], [-6.18, 5.04, 14.15], [2.87, 3.21, 14.67], [0.2, 1.26, 15.21], [0.2, 3.78, 15.37], [-7.16, 5.73, 15.9], [-6.18, 7.56, 16.42], [-8.86, 5.04, 16.76], [2.15, 3.21, 17.28], [-5.22, 6.3, 17.82], [-5.22, 8.82, 17.98], [-7.88, 5.73, 18.52], [1.17, 2.52, 19.03], [-6.18, 5.04, 19.38], [2.87, 3.21, 19.89], [0.18, 1.26, 20.4], [0.15, 3.78, 20.74], [-7.18, 5.81, 21.14], [-6.19, 7.57, 21.66], [-8.83, 5.09, 21.98], [2.23, 3.34, 22.6], [-5.11, 6.37, 22.98], [-5.12, 8.93, 23.35], [-7.73, 5.91, 23.86], [1.27, 2.55, 24.39], [-6.15, 5.15, 24.77], [2.59, 3.77, 25.26], [-0.07, 1.37, 25.51], [0.01, 3.82, 7.66], [2.46, 6.16, 7.84], [-3.81, 2.53, 8.59], [3.79, 4.99, 8.77], [-2.29, 3.43, 9.46], [0.08, 6.32, 9.71], [-4.91, 3.79, 10.25], [2.74, 5.88, 10.59], [-1.2, 2.52, 11.18], [1.18, 5.01, 11.51], [-2.84, 3.27, 12.08], [-0.18, 1.26, 12.5], [-0.19, 3.77, 12.81], [2.15, 5.73, 13.29], [-3.85, 2.52, 13.81], [3.85, 5.04, 14.15], [-2.15, 3.21, 14.67], [0.2, 6.3, 15.21], [-4.81, 3.78, 15.37], [2.87, 5.73, 15.9], [-1.17, 2.52, 16.42], [1.17, 5.04, 16.76], [-2.87, 3.21, 17.28], [-0.2, 1.26, 17.82], [-0.2, 3.78, 17.98], [2.15, 5.73, 18.52], [-3.85, 2.52, 19.03], [3.85, 5.04, 19.38], [-2.15, 3.21, 19.89], [0.19, 6.29, 20.42], [-4.84, 3.79, 20.73], [2.81, 5.76, 21.1], [-1.24, 2.46, 21.66], [1.13, 5.06, 22.03], [-2.75, 3.41, 22.6], [-0.02, 1.4, 22.95], [-0.07, 3.93, 23.63], [2.38, 6.04, 23.58], [-3.73, 2.53, 24.33], [3.82, 5.11, 24.51], [-2.48, 3.69, 25.38], [0.4, 6.21, 25.54], [-2.45, 1.86, 52.82], [-0.13, 1.17, 52.47], [3.23, 4.54, 50.53], [-2.47, 1.84, 48.75], [-0.14, 1.15, 47.99], [-2.46, 1.85, 46.17], [-0.13, 1.17, 45.41], [3.21, 4.52, 43.62], [-2.47, 1.84, 41.82], [-0.14, 1.15, 41.06], [-2.46, 1.85, 39.24], [-0.13, 1.17, 38.49], [3.21, 4.52, 36.69], [-2.47, 1.84, 34.9], [-0.14, 1.15, 34.14], [-2.46, 1.85, 32.32], [-0.13, 1.17, 31.61], [3.21, 4.51, 29.84], [-2.45, 1.78, 28.21], [-0.12, 1.21, 27.5], [-5.46, 4.88, 52.82], [-3.14, 4.19, 52.47], [-4.8, 2.52, 50.53], [-5.48, 4.86, 48.75], [-3.15, 4.17, 47.99], [-5.47, 4.87, 46.17], [-3.14, 4.19, 45.41], [-4.81, 2.51, 43.62], [-5.48, 4.86, 41.82], [-3.15, 4.17, 41.06], [-5.47, 4.87, 39.24], [-3.14, 4.19, 38.49], [-4.81, 2.51, 36.69], [-5.48, 4.86, 34.9], [-3.15, 4.17, 34.14], [-5.47, 4.87, 32.32], [-3.16, 4.19, 31.57], [-4.86, 2.5, 29.71], [-5.49, 4.78, 27.71], [-3.1, 3.99, 27.35], [-1.45, 5.88, 52.82], [0.87, 5.2, 52.47], [-0.79, 3.53, 50.53], [-1.46, 5.87, 48.75], [0.86, 5.18, 47.99], [-1.46, 5.88, 46.17], [0.87, 5.2, 45.41], [-0.8, 3.52, 43.62], [-1.47, 5.87, 41.82], [0.86, 5.18, 41.06], [-1.46, 5.88, 39.24], [0.87, 5.2, 38.49], [-0.8, 3.52, 36.69], [-1.47, 5.87, 34.9], [0.86, 5.18, 34.14], [-1.46, 5.88, 32.32], [0.86, 5.2, 31.6], [-0.79, 3.54, 29.77], [-1.56, 5.82, 27.8], [0.9, 5.27, 27.38], [1.56, 2.86, 52.82], [-6.15, 7.21, 52.47], [-7.81, 5.54, 50.53], [1.55, 2.85, 48.75], [-6.16, 7.2, 47.99], [1.55, 2.86, 46.17], [-6.15, 7.21, 45.41], [-7.82, 5.53, 43.62], [1.54, 2.84, 41.82], [-6.16, 7.2, 41.06], [1.55, 2.86, 39.24], [-6.15, 7.21, 38.49], [-7.82, 5.53, 36.69], [1.54, 2.84, 34.9], [-6.16, 7.2, 34.14], [1.55, 2.86, 32.32], [-6.14, 7.19, 31.59], [-7.81, 5.55, 29.74], [1.56, 2.89, 28.07], [-6.11, 7.29, 27.32], [-4.46, 8.91, 52.82], [-2.13, 8.22, 52.47], [-3.8, 6.55, 50.53], [-4.47, 8.89, 48.75], [-2.14, 8.2, 47.99], [-4.47, 8.9, 46.17], [-2.14, 8.22, 45.41], [-3.81, 6.54, 43.62], [-4.48, 8.89, 41.82], [-2.14, 8.2, 41.06], [-4.47, 8.9, 39.24], [-2.14, 8.22, 38.49], [-3.81, 6.54, 36.69], [-4.48, 8.89, 34.9], [-2.14, 8.2, 34.14], [-4.47, 8.9, 32.32], [-2.15, 8.21, 31.56], [-3.84, 6.51, 29.69], [-4.51, 8.93, 28.11], [-2.28, 8.2, 27.34]], "relaxed_positions_A": [[-5.0, 3.82, 7.66], [-2.55, 6.16, 7.84], [-3.81, 7.57, 8.59], [-1.22, 4.99, 8.77], [-2.29, 8.47, 9.46], [-4.93, 6.32, 9.71], [-4.91, 8.83, 10.25], [-2.28, 5.88, 10.59], [-1.2, 7.55, 11.18], [-3.84, 5.01, 11.51], [-2.84, 8.31, 12.08], [-0.18, 6.3, 12.5], [-5.21, 3.77, 12.81], [-2.87, 5.73, 13.29], [-3.85, 7.56, 13.81], [-1.17, 5.04, 14.15], [-2.15, 8.25, 14.67], [-4.81, 6.3, 15.21], [-4.81, 8.82, 15.37], [-2.15, 5.73, 15.9], [-1.17, 7.56, 16.42], [-3.85, 5.04, 16.76], [-2.87, 8.25, 17.28], [-0.2, 6.3, 17.82], [-5.22, 3.78, 17.98], [-2.87, 5.73, 18.52], [-3.85, 7.56, 19.03], [-1.17, 5.04, 19.38], [-2.15, 8.25, 19.89], [-4.82, 6.3, 20.38], [-4.8, 8.84, 20.66], [-2.17, 5.8, 21.12], [-1.19, 7.54, 21.67], [-3.82, 5.07, 22.02], [-2.76, 8.39, 22.56], [-0.11, 6.4, 22.98], [-5.07, 3.92, 23.57], [-2.72, 5.94, 23.81], [-3.8, 7.57, 24.3], [-1.18, 5.17, 24.81], [-2.38, 8.55, 25.3], [-5.26, 6.8, 25.44], [-5.0, 8.85, 7.66], [-7.57, 6.16, 7.84], [1.2, 2.53, 8.59], [-6.24, 4.99, 8.77], [2.72, 3.43, 9.46], [0.08, 1.29, 9.71], [0.11, 3.79, 10.25], [-7.29, 5.88, 10.59], [-6.21, 7.55, 11.18], [-8.85, 5.01, 11.51], [2.18, 3.27, 12.08], [-5.2, 6.3, 12.5], [-5.21, 8.81, 12.81], [-7.88, 5.73, 13.29], [1.17, 2.52, 13.81], [-6.18, 5.04, 14.15], [2.87, 3.21, 14.67], [0.2, 1.26, 15.21], [0.2, 3.78, 15.37], [-7.16, 5.73, 15.9], [-6.18, 7.56, 16.42], [-8.86, 5.04, 16.76], [2.15, 3.21, 17.28], [-5.22, 6.3, 17.82], [-5.22, 8.82, 17.98], [-7.88, 5.73, 18.52], [1.17, 2.52, 19.03], [-6.18, 5.04, 19.38], [2.87, 3.21, 19.89], [0.19, 1.26, 20.38], [0.15, 3.78, 20.73], [-7.16, 5.8, 21.13], [-6.17, 7.57, 21.67], [-8.81, 5.09, 22.0], [2.23, 3.32, 22.58], [-5.09, 6.38, 22.93], [-5.11, 8.92, 23.35], [-7.72, 5.9, 23.86], [1.28, 2.54, 24.43], [-6.16, 5.09, 24.79], [2.62, 3.76, 25.23], [-0.07, 1.39, 25.5], [0.01, 3.82, 7.66], [2.46, 6.16, 7.84], [-3.81, 2.53, 8.59], [3.79, 4.99, 8.77], [-2.29, 3.43, 9.46], [0.08, 6.32, 9.71], [-4.91, 3.79, 10.25], [2.74, 5.88, 10.59], [-1.2, 2.52, 11.18], [1.18, 5.01, 11.51], [-2.84, 3.27, 12.08], [-0.18, 1.26, 12.5], [-0.19, 3.77, 12.81], [2.15, 5.73, 13.29], [-3.85, 2.52, 13.81], [3.85, 5.04, 14.15], [-2.15, 3.21, 14.67], [0.2, 6.3, 15.21], [-4.81, 3.78, 15.37], [2.87, 5.73, 15.9], [-1.17, 2.52, 16.42], [1.17, 5.04, 16.76], [-2.87, 3.21, 17.28], [-0.2, 1.26, 17.82], [-0.2, 3.78, 17.98], [2.15, 5.73, 18.52], [-3.85, 2.52, 19.03], [3.85, 5.04, 19.38], [-2.15, 3.21, 19.89], [0.2, 6.29, 20.39], [-4.83, 3.79, 20.71], [2.83, 5.74, 21.09], [-1.23, 2.45, 21.68], [1.15, 5.04, 22.05], [-2.75, 3.39, 22.57], [-0.01, 1.39, 22.93], [-0.06, 3.93, 23.64], [2.4, 6.04, 23.56], [-3.73, 2.52, 24.33], [3.84, 5.12, 24.52], [-2.45, 3.64, 25.34], [0.41, 6.22, 25.5], [-2.49, 1.81, 52.81], [-0.16, 1.13, 52.45], [3.19, 4.5, 50.52], [-2.5, 1.8, 48.73], [-0.17, 1.11, 47.98], [-2.5, 1.81, 46.16], [-0.16, 1.13, 45.4], [3.18, 4.48, 43.6], [-2.5, 1.79, 41.81], [-0.17, 1.11, 41.05], [-2.5, 1.81, 39.23], [-0.16, 1.13, 38.47], [3.18, 4.48, 36.67], [-2.5, 1.79, 34.88], [-0.17, 1.11, 34.12], [-2.5, 1.81, 32.3], [-0.16, 1.12, 31.57], [3.18, 4.46, 29.82], [-2.49, 1.73, 28.14], [-0.17, 1.16, 27.5], [-5.49, 4.84, 52.81], [-3.17, 4.15, 52.45], [-4.83, 2.48, 50.52], [-5.51, 4.82, 48.73], [-3.18, 4.13, 47.98], [-5.5, 4.83, 46.16], [-3.17, 4.15, 45.4], [-4.84, 2.47, 43.6], [-5.51, 4.82, 41.81], [-3.18, 4.13, 41.05], [-5.5, 4.83, 39.23], [-3.17, 4.15, 38.47], [-4.84, 2.47, 36.67], [-5.51, 4.82, 34.88], [-3.18, 4.13, 34.12], [-5.5, 4.83, 32.3], [-3.19, 4.15, 31.53], [-4.87, 2.43, 29.73], [-5.5, 4.72, 27.66], [-3.13, 3.94, 27.34], [-1.48, 5.84, 52.81], [0.84, 5.16, 52.45], [-0.82, 3.49, 50.52], [-1.5, 5.83, 48.73], [0.83, 5.14, 47.98], [-1.49, 5.84, 46.16], [0.84, 5.16, 45.4], [-0.83, 3.47, 43.6], [-1.5, 5.82, 41.81], [0.83, 5.14, 41.05], [-1.49, 5.84, 39.23], [0.84, 5.16, 38.47], [-0.83, 3.47, 36.67], [-1.5, 5.82, 34.88], [0.83, 5.14, 34.12], [-1.49, 5.84, 32.3], [0.83, 5.15, 31.56], [-0.83, 3.47, 29.78], [-1.59, 5.78, 27.74], [0.87, 5.21, 27.34], [1.53, 2.82, 52.81], [-6.18, 7.17, 52.45], [-7.84, 5.5, 50.52], [1.51, 2.81, 48.73], [-6.19, 7.15, 47.98], [1.52, 2.82, 46.16], [-6.18, 7.17, 45.4], [-7.85, 5.49, 43.6], [1.51, 2.8, 41.81], [-6.19, 7.15, 41.05], [1.52, 2.82, 39.23], [-6.18, 7.17, 38.47], [-7.85, 5.49, 36.67], [1.51, 2.8, 34.88], [-6.19, 7.15, 34.12], [1.52, 2.82, 32.3], [-6.18, 7.15, 31.55], [-7.86, 5.5, 29.74], [1.53, 2.84, 27.94], [-6.16, 7.24, 27.28], [-4.49, 8.87, 52.81], [-2.17, 8.18, 52.45], [-3.83, 6.51, 50.52], [-4.5, 8.85, 48.73], [-2.18, 8.16, 47.98], [-4.5, 8.86, 46.16], [-2.17, 8.18, 45.4], [-3.84, 6.5, 43.6], [-4.51, 8.85, 41.81], [-2.18, 8.16, 41.05], [-4.5, 8.86, 39.23], [-2.17, 8.18, 38.47], [-3.84, 6.5, 36.67], [-4.51, 8.85, 34.88], [-2.18, 8.16, 34.12], [-4.5, 8.86, 32.3], [-2.18, 8.17, 31.52], [-3.88, 6.48, 29.7], [-4.54, 8.89, 28.0], [-2.29, 8.14, 27.33]], "largest_force_eV_per_A": 0.019}, "notes_on_the_results": {"warnings": ["HfO₂'s bare levels, and so the dipole, are those of its partly filled plane, and may be far from a real surface's. So may the line-up, where the crystals hardly bond."]}, "run_times": ["structure search with the learned potential PET-MAD and D3 (226 atoms): 493 s on 16 vCPUs (AMD EPYC).", "r²SCAN+rVV10 potentials and edges of a bulk crystal in our DFT code, 2 runs (5 to 12 atoms): 8 to 10 s each on 16 vCPUs (Intel Xeon).", "HSE06 band edges of a bulk crystal in our DFT code, 2 runs (5 to 12 atoms): 11 to 12 s each on 16 vCPUs (AMD EPYC, Intel Xeon).", "r²SCAN+rVV10 relaxation of a slab in our DFT code, 3 runs (100 to 226 atoms): 138 to 2,589 s each on 16 vCPUs (Intel Xeon).", "r²SCAN+rVV10 single point of a slab in our DFT code, 3 runs (100 to 226 atoms): 75 to 1,770 s each on 16 vCPUs (AMD EPYC, Intel Xeon)."]}